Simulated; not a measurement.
{"formula": "Fr3SbH2", "space_group": "P-1", "property": "orbital make-up of the electronic states", "method": {"name": "r²SCAN+rVV10, with Löwdin's projections of the states", "program": "our DFT code", "known_error": "In our tests on 61 crystals, our DFT code and VASP agreed within 0.05 eV on a centre and 1 point on a share nine times in ten, but another choice of orbitals often changes a share by 10 to 60% of itself, and typically moves a centre by 0.1 eV, or by 0.3 for an early metal's d and 0.7 for a metal's p."}, "notes": ["Our DFT code projects the states on free atoms' orbitals, made orthogonal by Löwdin's method, and our own script averages over energy, so counts and shares are approximate.", "A shell's centre is the mean energy of the middle 80% of its filled states, over all its element's atoms, and its marks are the means around their 10% and 90% points. Its count includes its share of the bonds, so a formally empty shell has one too.", "Energies are from the valence-band top, and states are counted down to −12 eV, or −17 for Sb 5s and Sb 5p. A shell may have gaps between its marks, so its centre is a mean and needn't be a level. Weight in a distant band can pull a mark far out, and the centre too.", "The shares of the highest filled and the lowest empty state are means over any states that are degenerate with them. Those within 0.3 eV can differ, since a flatter band nearby can outweigh that state.", "These states are calculated without spin–orbit coupling, which would split Sb 5p.", "The remaining notes are on the crystal's structure and ground state.", "Nearly all the compounds of Fr from which the hull is built are copies of like elements' compounds, so a missing competing phase is likelier than usual.", "The gap in r²SCAN+rVV10 is typically 20 to 30% too narrow, by our tests."], "caution": "Some of these results are doubtful; see the notes after them.", "values": {"filled_shells": {"Sb 5s": {"electrons_per_atom": 1.7, "centre_eV": -7.77, "lower_mark_eV": -9.4, "upper_mark_eV": -3.2}, "Sb 5p": {"electrons_per_atom": 4.3, "centre_eV": -0.77, "lower_mark_eV": -3.6, "upper_mark_eV": -0.1}, "H 1s": {"electrons_per_atom": 1.4, "centre_eV": -2.84, "lower_mark_eV": -8.4, "upper_mark_eV": -1.7}}, "shares_within_0.3_eV_of_the_valence_band_top_percent": {"Sb 5p": 87, "H 1s": 1, "the rest": 12}, "shares_within_0.3_eV_of_the_conduction_band_bottom_percent": {"Sb 5s": 10, "Sb 5p": 8, "H 1s": 7, "the rest": 75}, "shares_of_the_highest_filled_state_percent": {"Sb 5p": 90, "H 1s": 1, "the rest": 9}, "shares_of_the_lowest_empty_state_percent": {"Sb 5s": 14, "H 1s": 3, "the rest": 83}}, "structure": {"cell": {"a": 5.199, "b": 6.185, "c": 14.52, "alpha": 93.75, "beta": 90.36, "gamma": 90.01}, "sites": [["Fr", "2i", 0.2513, 0.2644, 0.0923], ["Fr", "2i", 0.2519, 0.69, 0.6532], ["Fr", "2i", 0.2498, 0.7994, 0.387], ["Sb", "2i", 0.244, 0.2205, 0.8203], ["H", "2i", 0.2498, 0.2847, 0.4661], ["H", "2i", 0.4211, 0.7766, 0.1746]], "relaxed_in": "r²SCAN+rVV10", "starting_structure": "a guess, made by putting other elements into another crystal's structure, with its cell estimated from like compounds, by learned potentials and a fit to DFT's volumes"}, "ground_state": {"method": "r²SCAN+rVV10", "program": "our DFT code", "energy_above_hull_meV_per_atom": 7, "magnetic_order": "none"}, "notes_on_the_results": {"notes": ["The rest of the states lies in shells that aren't named, such as most elements' outer s, or in no orbital, as between the atoms. At the conduction-band bottom it is so large that the named shells are a poor description. Most metals' empty p shells aren't projected on, so their neighbours' counts and shares take in part of that weight."]}, "run_times": {"this_property": ["Our DFT code, r²SCAN+rVV10 single point with density of states (12 atoms, 60 k-points, 396-point k-mesh for the density of states): 43 s on 16 vCPUs (AMD EPYC)."]}}